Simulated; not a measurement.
{"series": "The (110) films of OsSi (CsCl type)", "what_changes": "the thickness", "about": "These values are gathered from the members' own records, and the series may have further members that aren't given here. A pair of members is compared in the methods that have both. The methods disagree on it if two put it in opposite orders, each by more than any stated margin, and it's otherwise too close to tell if one is within that margin. Signs are counted likewise. A percentage is null where the mean size is within the margin. Agreement between methods doesn't show that they're right.", "quantities": [{"quantity": "the ballistic conductance per area along [001], in 1/(fΩ m²)", "methods_and_checks": [{"for": ["0.21 nm, of OsSi"], "about": "Plane-wave DFT in VASP, for perfect, free-standing cuts through the crystal, relaxed in r²SCAN in their shortest repeat, and scaled to each other method's lattice. Sizes are nominal. The ballistic conductance counts the open channels at 300 K, and isn't a resistivity. It hasn't been checked against measurements."}, {"for": ["0.42 nm, of Os2Si2", "0.62 nm, of Os3Si3", "0.83 nm, of Os4Si4", "1.25 nm, of Os6Si6", "1.46 nm, of Os7Si7", "1.87 nm, of Os9Si9", "2.29 nm, of Os11Si11", "2.91 nm, of Os14Si14", "3.95 nm, of Os19Si19"], "about": "Plane-wave DFT in VASP, for perfect, free-standing cuts through the crystal, relaxed in r²SCAN in their shortest repeat, and scaled to each other method's lattice. PBEsol+SOC has spin–orbit coupling. Sizes are nominal. The ballistic conductance counts the open channels at 300 K, and isn't a resistivity. It hasn't been checked against measurements."}], "members": [{"member": "0.21 nm, of OsSi", "note": "It has moments in r²SCAN, unlike the bulk in these runs. r²SCAN tends to overestimate a metal's moments, so they may be too large or spurious.", "r²SCAN": 1.23, "PBEsol": 1.74, "RPBE": 1.64}, {"member": "0.42 nm, of Os2Si2", "r²SCAN": 1.07, "PBEsol": 1.02, "RPBE": 1.05, "PBEsol+SOC": 0.805}, {"member": "0.62 nm, of Os3Si3", "r²SCAN": 0.967, "PBEsol": 1.03, "RPBE": 0.978, "PBEsol+SOC": 1.05}, {"member": "0.83 nm, of Os4Si4", "r²SCAN": 0.769, "PBEsol": 0.767, "RPBE": 0.749, "PBEsol+SOC": 0.805}, {"member": "1.25 nm, of Os6Si6", "r²SCAN": 0.695, "PBEsol": 0.678, "RPBE": 0.658, "PBEsol+SOC": 0.606}, {"member": "1.46 nm, of Os7Si7", "r²SCAN": 0.632, "PBEsol": 0.623, "RPBE": 0.622, "PBEsol+SOC": 0.61}, {"member": "1.87 nm, of Os9Si9", "r²SCAN": 0.598, "PBEsol": 0.662, "RPBE": 0.646, "PBEsol+SOC": 0.592}, {"member": "2.29 nm, of Os11Si11", "r²SCAN": 0.549, "PBEsol": 0.59, "RPBE": 0.581, "PBEsol+SOC": 0.497}, {"member": "2.91 nm, of Os14Si14", "r²SCAN": 0.519, "PBEsol": 0.549, "RPBE": 0.542, "PBEsol+SOC": 0.449}, {"member": "3.95 nm, of Os19Si19", "r²SCAN": 0.452, "PBEsol": 0.487, "RPBE": 0.493, "PBEsol+SOC": 0.388}], "agreement": {"margin": 0.01, "all methods": {"on_each_member's_sign": {"agree": 10, "disagree": 0}, "on_each_pair's_order": {"agree": 41, "disagree": 2, "too_close_to_tell": 2}}, "PBEsol against r²SCAN": {"on_each_member's_sign": {"agree": 10, "disagree": 0}, "on_each_pair's_order": {"agree": 43, "disagree": 1, "too_close_to_tell": 1}, "mean_difference": 0.0665, "mean_absolute_difference_as_percent_of_the_mean_size": 11.0, "mean_absolute_difference_in_changes_between_members_as_percent_of_their_mean_size": 45.1}, "RPBE against r²SCAN": {"on_each_member's_sign": {"agree": 10, "disagree": 0}, "on_each_pair's_order": {"agree": 44, "disagree": 1}, "mean_difference": 0.0478, "mean_absolute_difference_as_percent_of_the_mean_size": 8.7, "mean_absolute_difference_in_changes_between_members_as_percent_of_their_mean_size": 36.5}, "PBEsol+SOC against r²SCAN": {"on_each_member's_sign": {"agree": 9, "disagree": 0}, "on_each_pair's_order": {"agree": 33, "disagree": 1, "too_close_to_tell": 2}, "mean_difference": -0.0499, "mean_absolute_difference_as_percent_of_the_mean_size": 11.0, "mean_absolute_difference_in_changes_between_members_as_percent_of_their_mean_size": 44.5}}}, {"quantity": "the ballistic conductance per area along [1-10], in 1/(fΩ m²)", "methods_and_checks": [{"for": ["0.21 nm, of OsSi"], "about": "Plane-wave DFT in VASP, for perfect, free-standing cuts through the crystal, relaxed in r²SCAN in their shortest repeat, and scaled to each other method's lattice. Sizes are nominal. The ballistic conductance counts the open channels at 300 K, and isn't a resistivity. It hasn't been checked against measurements."}, {"for": ["0.42 nm, of Os2Si2", "0.62 nm, of Os3Si3", "0.83 nm, of Os4Si4", "1.25 nm, of Os6Si6", "1.46 nm, of Os7Si7", "1.87 nm, of Os9Si9", "2.29 nm, of Os11Si11", "2.91 nm, of Os14Si14", "3.95 nm, of Os19Si19"], "about": "Plane-wave DFT in VASP, for perfect, free-standing cuts through the crystal, relaxed in r²SCAN in their shortest repeat, and scaled to each other method's lattice. PBEsol+SOC has spin–orbit coupling. Sizes are nominal. The ballistic conductance counts the open channels at 300 K, and isn't a resistivity. It hasn't been checked against measurements."}], "members": [{"member": "0.21 nm, of OsSi", "note": "It has moments in r²SCAN, unlike the bulk in these runs. r²SCAN tends to overestimate a metal's moments, so they may be too large or spurious.", "r²SCAN": 1.56, "PBEsol": 1.54, "RPBE": 1.48}, {"member": "0.42 nm, of Os2Si2", "r²SCAN": 1.22, "PBEsol": 1.29, "RPBE": 1.27, "PBEsol+SOC": 0.862}, {"member": "0.62 nm, of Os3Si3", "r²SCAN": 0.784, "PBEsol": 0.82, "RPBE": 0.793, "PBEsol+SOC": 0.682}, {"member": "0.83 nm, of Os4Si4", "r²SCAN": 0.619, "PBEsol": 0.633, "RPBE": 0.616, "PBEsol+SOC": 0.55}, {"member": "1.25 nm, of Os6Si6", "r²SCAN": 0.504, "PBEsol": 0.476, "RPBE": 0.469, "PBEsol+SOC": 0.418}, {"member": "1.46 nm, of Os7Si7", "r²SCAN": 0.403, "PBEsol": 0.413, "RPBE": 0.426, "PBEsol+SOC": 0.392}, {"member": "1.87 nm, of Os9Si9", "r²SCAN": 0.449, "PBEsol": 0.496, "RPBE": 0.484, "PBEsol+SOC": 0.392}, {"member": "2.29 nm, of Os11Si11", "r²SCAN": 0.404, "PBEsol": 0.439, "RPBE": 0.426, "PBEsol+SOC": 0.335}, {"member": "2.91 nm, of Os14Si14", "r²SCAN": 0.389, "PBEsol": 0.419, "RPBE": 0.41, "PBEsol+SOC": 0.295}, {"member": "3.95 nm, of Os19Si19", "r²SCAN": 0.352, "PBEsol": 0.375, "RPBE": 0.384, "PBEsol+SOC": 0.279}], "agreement": {"margin": 0.01, "all methods": {"on_each_member's_sign": {"agree": 10, "disagree": 0}, "on_each_pair's_order": {"agree": 41, "disagree": 2, "too_close_to_tell": 2}}, "PBEsol against r²SCAN": {"on_each_member's_sign": {"agree": 10, "disagree": 0}, "on_each_pair's_order": {"agree": 42, "disagree": 1, "too_close_to_tell": 2}, "mean_difference": 0.0217, "mean_absolute_difference_as_percent_of_the_mean_size": 4.7, "mean_absolute_difference_in_changes_between_members_as_percent_of_their_mean_size": 8.0}, "RPBE against r²SCAN": {"on_each_member's_sign": {"agree": 10, "disagree": 0}, "on_each_pair's_order": {"agree": 43, "disagree": 1, "too_close_to_tell": 1}, "mean_difference": 0.0074, "mean_absolute_difference_as_percent_of_the_mean_size": 4.6, "mean_absolute_difference_in_changes_between_members_as_percent_of_their_mean_size": 9.7}, "PBEsol+SOC against r²SCAN": {"on_each_member's_sign": {"agree": 9, "disagree": 0}, "on_each_pair's_order": {"agree": 34, "disagree": 0, "too_close_to_tell": 2}, "mean_difference": -0.102, "mean_absolute_difference_as_percent_of_the_mean_size": 17.9, "mean_absolute_difference_in_changes_between_members_as_percent_of_their_mean_size": 30.6}}}, {"quantity": "the excess energy over the bulk and any surplus element, for the nominal surface, as a mean of both faces, in J/m²", "methods_and_checks": [{"for": ["0.21 nm, of OsSi"], "about": "Plane-wave DFT in VASP, for perfect, free-standing cuts through the crystal, relaxed in r²SCAN in their shortest repeat, and scaled to each other method's lattice. Sizes are nominal. The ballistic conductance counts the open channels at 300 K, and isn't a resistivity. It hasn't been checked against measurements."}, {"for": ["0.42 nm, of Os2Si2", "0.62 nm, of Os3Si3", "0.83 nm, of Os4Si4", "1.25 nm, of Os6Si6", "1.46 nm, of Os7Si7", "1.87 nm, of Os9Si9", "2.29 nm, of Os11Si11", "2.91 nm, of Os14Si14", "3.95 nm, of Os19Si19"], "about": "Plane-wave DFT in VASP, for perfect, free-standing cuts through the crystal, relaxed in r²SCAN in their shortest repeat, and scaled to each other method's lattice. PBEsol+SOC has spin–orbit coupling. Sizes are nominal. The ballistic conductance counts the open channels at 300 K, and isn't a resistivity. It hasn't been checked against measurements."}], "members": [{"member": "0.21 nm, of OsSi", "note": "It has moments in r²SCAN, unlike the bulk in these runs. r²SCAN tends to overestimate a metal's moments, so they may be too large or spurious.", "r²SCAN": 2.2, "PBEsol": 2.46, "RPBE": 1.94}, {"member": "0.42 nm, of Os2Si2", "r²SCAN": 2.15, "PBEsol": 2.33, "RPBE": 1.84}, {"member": "0.62 nm, of Os3Si3", "r²SCAN": 1.94, "PBEsol": 2.13, "RPBE": 1.66}, {"member": "0.83 nm, of Os4Si4", "r²SCAN": 1.87, "PBEsol": 2.07, "RPBE": 1.59}, {"member": "1.25 nm, of Os6Si6", "r²SCAN": 1.87, "PBEsol": 2.06, "RPBE": 1.59}, {"member": "1.46 nm, of Os7Si7", "r²SCAN": 1.87, "PBEsol": 2.07, "RPBE": 1.6}, {"member": "1.87 nm, of Os9Si9", "r²SCAN": 1.87, "PBEsol": 2.07, "RPBE": 1.6}, {"member": "2.29 nm, of Os11Si11", "r²SCAN": 1.86, "PBEsol": 2.06, "RPBE": 1.59}, {"member": "2.91 nm, of Os14Si14", "r²SCAN": 1.86, "PBEsol": 2.07, "RPBE": 1.6}, {"member": "3.95 nm, of Os19Si19", "r²SCAN": 1.86, "PBEsol": 2.06, "RPBE": 1.59}], "agreement": {"margin": 0.03, "all methods": {"on_each_member's_sign": {"agree": 10, "disagree": 0}, "on_each_pair's_order": {"agree": 24, "disagree": 0, "too_close_to_tell": 21}}, "PBEsol against r²SCAN": {"on_each_member's_sign": {"agree": 10, "disagree": 0}, "on_each_pair's_order": {"agree": 24, "disagree": 0, "too_close_to_tell": 21}, "mean_difference": 0.203, "mean_absolute_difference_as_percent_of_the_mean_size": 10.5, "mean_absolute_difference_in_changes_between_members_as_percent_of_their_mean_size": 16.6}, "RPBE against r²SCAN": {"on_each_member's_sign": {"agree": 10, "disagree": 0}, "on_each_pair's_order": {"agree": 24, "disagree": 0, "too_close_to_tell": 21}, "mean_difference": -0.275, "mean_absolute_difference_as_percent_of_the_mean_size": 14.2, "mean_absolute_difference_in_changes_between_members_as_percent_of_their_mean_size": 12.2}}}]}